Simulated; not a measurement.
{"formula": "ScTi2Sb", "space_group": "Cmcm", "property": "altermagnetism and spin splitting", "method": {"name": "r²SCAN", "program": "dft", "known_error": "Its classing of a given order agreed with a second analysis for all 137 antiferromagnets in our tests, so it is as sure as the calculated order and structure."}, "notes": ["In the calculated order, spins are parallel out to 2.85 Å, and opposed in all of the Ti1–Ti1 pairs at 2.88 Å and in all of the Ti1–Ti2 pairs at 2.89 Å. An element's sites are numbered as they come in the structure. The real crystal's pattern can be another.", "The values leave out spin–orbit coupling."], "caution": "The crystal's structure or ground state is in some doubt; see the notes after the results.", "values": {"is_altermagnet": false, "largest_spin_moment_within_a_sphere_μB": 0.62}, "structure": {"cell": {"a": 4.032, "b": 19.91, "c": 4.028}, "sites": [["Sc", "4c", 0, 0.1926, 0.25], ["Ti", "4c", 0, 0.5517, 0.25], ["Ti", "4c", 0, 0.9476, 0.25], ["Sb", "4c", 0, 0.3402, 0.25]], "relaxed_in": "r²SCAN", "starting_structure": "a guess, made by putting other elements into another crystal's structure, and relaxing or resizing it with learned potentials"}, "ground_state": {"method": "r²SCAN", "program": "dft", "energy_above_hull_meV_per_atom": 0, "magnetic_order": "antiferromagnetic", "kind_of_order_is_decided_in_this_method": false}, "notes_on_the_results": {"notes": ["It isn't an altermagnet, since an inversion takes one spin's atoms to the other's, which makes the two spins' bands the same at every k-point. None of the orders that were searched is one.", "The remaining notes are on the crystal's structure and ground state.", "The magnetic order is undecided, since the lowest states are too close to rank with confidence. DFT often gives a metal weak moments that the real one lacks, so this one's may not be real."]}}